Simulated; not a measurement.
{"formula": "Bi7Nb3O18", "space_group": "P1", "property": "orbital make-up of the electronic states", "method": {"name": "r²SCAN, with Löwdin's projections of the states", "program": "our DFT code", "known_error": "In our tests on 61 crystals, our DFT code and VASP agreed within 0.05 eV on a centre and 1 point on a share nine times in ten, but another choice of orbitals often changes a share by 10 to 60% of itself, and typically moves a centre by 0.1 eV, or by 0.3 for an early metal's d and 0.7 for a metal's p."}, "notes": ["Our DFT code projects the states on free atoms' orbitals, made orthogonal by Löwdin's method, and our own script averages over energy, so counts and shares are approximate.", "A shell's centre is the mean energy of the middle 80% of its filled states, over all its element's atoms, and its marks are the means around their 10% and 90% points. Its count includes its share of the bonds, so a formally empty shell has one too.", "What a shell has below the lowest energy that is counted, as in the 2s bands of N, O and F, is left out, so its count can be short.", "Energies are from the valence-band top, and states are counted down to −12 eV, or −17 for Bi 6s. A shell may have gaps between its marks, so its centre is a mean and needn't be a level. Weight in a distant band can pull a mark far out, and the centre too.", "The shares of the highest filled and the lowest empty state are means over any states that are degenerate with them. Those within 0.3 eV can differ, since a flatter band nearby can outweigh that state.", "The rest of the states lies in shells that aren't named, such as most elements' outer s, or in no orbital, as between the atoms. Most metals' empty p shells aren't projected on, so their neighbours' counts and shares take in part of that weight.", "These states are calculated without spin–orbit coupling, which would split Bi 6p."], "values": {"filled_shells": {"Bi 6s": {"electrons_per_atom": 1.8, "centre_eV": -8.17, "lower_mark_eV": -10.1, "upper_mark_eV": -0.9}, "Bi 6p": {"electrons_per_atom": 1.3, "centre_eV": -3.7, "lower_mark_eV": -5.2, "upper_mark_eV": -1.4}, "Nb 4d": {"electrons_per_atom": 2.5, "centre_eV": -4.1, "lower_mark_eV": -5.6, "upper_mark_eV": -2.2}, "O 2p": {"electrons_per_atom": 4.9, "centre_eV": -2.71, "lower_mark_eV": -5.3, "upper_mark_eV": -0.9}}, "shares_within_0.3_eV_of_the_valence_band_top_percent": {"O 2p": 74, "Bi 6s": 17, "Bi 6p": 5, "Nb 4d": 2, "the rest": 2}, "shares_within_0.3_eV_of_the_conduction_band_bottom_percent": {"Nb 4d": 82, "O 2p": 11, "Bi 6p": 4, "the rest": 2}, "shares_of_the_highest_filled_state_percent": {"O 2p": 71, "Bi 6s": 17, "Bi 6p": 7, "Nb 4d": 3, "the rest": 2}, "shares_of_the_lowest_empty_state_percent": {"Nb 4d": 86, "O 2p": 10, "Bi 6p": 3, "the rest": 1}}, "structure": {"cell": {"a": 6.668, "b": 7.623, "c": 16.656, "alpha": 103.24, "beta": 94.14, "gamma": 89.88}, "sites": [["Bi", "1a", 0, 0, 0], ["Bi", "1a", 0.0015, 0.4763, 0.9748], ["Bi", "1a", 0.1232, 0.5371, 0.6171], ["Bi", "1a", 0.1406, 0.034, 0.585], ["Bi", "1a", 0.2925, 0.9032, 0.7952], ["Bi", "1a", 0.3558, 0.3866, 0.7932], ["Bi", "1a", 0.4653, 0.7543, 0.0148], ["Bi", "1a", 0.4717, 0.2506, 0.0156], ["Bi", "1a", 0.6207, 0.8027, 0.6151], ["Bi", "1a", 0.6341, 0.2884, 0.5858], ["Bi", "1a", 0.6558, 0.0942, 0.1995], ["Bi", "1a", 0.7116, 0.5876, 0.1878], ["Bi", "1a", 0.9094, 0.7052, 0.4107], ["Bi", "1a", 0.9807, 0.2176, 0.4032], ["Nb", "1a", 0.1827, 0.8373, 0.1869], ["Nb", "1a", 0.1871, 0.3336, 0.1899], ["Nb", "1a", 0.4289, 0.4612, 0.4153], ["Nb", "1a", 0.4283, 0.9552, 0.409], ["Nb", "1a", 0.828, 0.6408, 0.7931], ["Nb", "1a", 0.832, 0.1337, 0.7889], ["O", "1a", 0.1171, 0.5028, 0.4337], ["O", "1a", 0.1224, 0.9274, 0.4429], ["O", "1a", 0.1278, 0.5774, 0.7581], ["O", "1a", 0.1327, 0.1736, 0.7752], ["O", "1a", 0.1322, 0.5953, 0.1989], ["O", "1a", 0.1592, 0.312, 0.0578], ["O", "1a", 0.1628, 0.7367, 0.0595], ["O", "1a", 0.2405, 0.0745, 0.1568], ["O", "1a", 0.2865, 0.8257, 0.6622], ["O", "1a", 0.3016, 0.9282, 0.2965], ["O", "1a", 0.3054, 0.9779, 0.9635], ["O", "1a", 0.3088, 0.3613, 0.2959], ["O", "1a", 0.3125, 0.4678, 0.9316], ["O", "1a", 0.3326, 0.3179, 0.644], ["O", "1a", 0.3511, 0.217, 0.4355], ["O", "1a", 0.4593, 0.9723, 0.5348], ["O", "1a", 0.4656, 0.6941, 0.39], ["O", "1a", 0.4696, 0.562, 0.5333], ["O", "1a", 0.4891, 0.3628, 0.1545], ["O", "1a", 0.4911, 0.7858, 0.1557], ["O", "1a", 0.5519, 0.0939, 0.8005], ["O", "1a", 0.5569, 0.6995, 0.7945], ["O", "1a", 0.6403, 0.0342, 0.0708], ["O", "1a", 0.6926, 1.0045, 0.3986], ["O", "1a", 0.6964, 0.3936, 0.3994], ["O", "1a", 0.7347, 0.5231, 0.0625], ["O", "1a", 0.7759, 0.1363, 0.6702], ["O", "1a", 0.7879, 0.5348, 0.6638], ["O", "1a", 0.8018, 0.4079, 0.8187], ["O", "1a", 0.8816, 0.7772, 0.5374], ["O", "1a", 0.8963, 0.8797, 0.7609], ["O", "1a", 0.9068, 0.1592, 0.9102], ["O", "1a", 0.9094, 0.8968, 0.1963], ["O", "1a", 0.9101, 0.2941, 0.2004], ["O", "1a", 0.9254, 0.7499, 0.9043], ["O", "1a", 0.9693, 0.2602, 0.5312]], "relaxed_in": "r²SCAN", "starting_structure": "a guess, made by putting other elements into another crystal's structure, and relaxing or resizing it with learned potentials"}, "ground_state": {"method": "r²SCAN", "program": "our DFT code", "energy_above_hull_meV_per_atom": 1, "magnetic_order": "none"}, "notes_on_the_results": {"notes": ["The remaining notes are on the crystal's structure and ground state.", "Without spin–orbit coupling, a wide gap in r²SCAN of an oxide of Bi is typically within about 10% of the measured edge of absorption."]}, "run_times": {"this_property": ["Our DFT code, r²SCAN single point with density of states (56 atoms, 48 k-points, 288-point k-mesh for the density of states): 42 min on 16 vCPUs (AMD EPYC)."]}}